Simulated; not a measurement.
{"formula": "Gd3Ni2Hg2", "space_group": "Cmmm", "property": "plasma frequency and Fermi velocity", "method": {"name": "r²SCAN", "program": "The DFT code and BoltzTraP2 26.3.1", "known_error": "In our tests on 28 metals, its plasma frequencies missed the measured ones by 13% in the median and were mostly too high, most of all in the magnets Fe and FeSn, at 1.7 and 2.6 times the measured."}, "notes": ["BoltzTraP2 interpolated the bands from 884 irreducible k-points. The sums over the Fermi surface are at 300 K, without spin–orbit coupling. The plasma frequency is Drude's, unscreened. All electrons are taken to have one mean free path λ, which isn't calculated. Correlations that make electrons heavier are left out.", "These are the figures of the magnetic order that is given, and can change much with that order.", "The remaining notes are on the crystal's structure and ground state.", "r²SCAN can choose the wrong magnetic order in a metal."], "caution": "The crystal's structure or ground state is in some doubt; see the notes after the results.", "values": {"plasma_frequency_eV": 3.43, "rms_fermi_velocity_1e5_m_per_s": 4.07, "resistivity_times_mean_free_path_1e-16_ohm_m2": 18.1, "lowest_plasma_frequency_eV": 2.51, "highest_plasma_frequency_eV": 3.82, "resistivity_times_mean_free_path_along_best_axis_1e-16_ohm_m2": 14.6, "resistivity_times_mean_free_path_along_worst_axis_1e-16_ohm_m2": 28.6}, "structure": {"cell": {"a": 3.801, "b": 21.911, "c": 3.711}, "sites": [["Gd", "2a", 0, 0, 0], ["Gd", "4i", 0, 0.1742, 0], ["Ni", "4j", 0, 0.2816, 0.5], ["Hg", "4j", 0, 0.4123, 0.5]], "relaxed_in": "r²SCAN", "starting_structure": "a guess, made by putting other elements into another crystal's structure, and relaxing or resizing it with learned potentials"}, "ground_state": {"method": "r²SCAN", "program": "dft", "energy_above_hull_meV_per_atom": 12, "magnetic_order": "antiferromagnetic", "kind_of_order_is_decided_in_this_method": false}, "notes_on_the_results": {"notes": ["The plasma frequency is 3.82 eV along a, 3.79 along c and 2.51 along b, with a root mean square of 3.43. On their own k-mesh, these sums have 0.60 states per eV and atom at the Fermi level.", "The resistivity times λ is 14.6 × 10⁻¹⁶ Ω m² along a, 16.1 along c and 28.6 along b, with a harmonic mean of 18.1.", "The remaining notes are on the crystal's structure and ground state.", "The magnetic order is undecided, since the lowest states are too close to rank with confidence."]}, "run_times": {"this_property": ["r²SCAN single point with band energies, 8 runs (14 atoms, 320 k-points, spin-polarised): from 42 s (bands at 147 k-points) to 3.0 min (bands at 320 k-points) on 16 vCPUs, summing to 12 min.", "BoltzTraP2, band interpolation and Boltzmann transport, 4 runs (14 atoms): from 7 s (26 bands, 66 irreducible k-points) to 12 s (28 bands, 884 irreducible k-points) on 4 vCPUs (AMD EPYC), summing to 37 s.", "Together these used 3.2 vCPU-hours."]}}